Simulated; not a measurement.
{"formula": "PdNb4S8", "space_group": "P6_3/mmc", "property": "plasma frequency and Fermi velocity", "method": {"name": "r²SCAN", "program": "The DFT code and BoltzTraP2 26.3.1", "known_error": "In our tests on 28 metals, its plasma frequencies missed the measured ones by 13% in the median and were mostly too high, most of all in the magnets Fe and FeSn, at 1.7 and 2.6 times the measured."}, "notes": ["BoltzTraP2 interpolated the bands from 56 irreducible k-points. The sums over the Fermi surface are at 300 K, without spin–orbit coupling. The plasma frequency is Drude's, unscreened. All electrons are taken to have one mean free path λ, which isn't calculated. Correlations that make electrons heavier are left out."], "structure": {"cell": {"a": 6.725, "c": 12.272}, "sites": [["Pd", "2a", 0, 0, 0], ["Nb", "2b", 0, 0, 0.25], ["Nb", "6h", 0.4924, 0.9848, 0.25], ["S", "4f", "1/3", "2/3", 0.1181], ["S", "12k", 0.1685, 0.337, 0.6261]], "relaxed_in": "r²SCAN", "starting_structure": "a guess, made by putting other elements into another crystal's structure, and relaxing or resizing it with learned potentials"}, "values": {"plasma_frequency_eV": 1.99, "rms_fermi_velocity_1e5_m_per_s": 2.05, "resistivity_times_mean_free_path_1e-16_ohm_m2": 26.7, "lowest_plasma_frequency_eV": 1.9, "highest_plasma_frequency_eV": 2.14, "resistivity_times_mean_free_path_along_best_axis_1e-16_ohm_m2": 23.3, "resistivity_times_mean_free_path_along_worst_axis_1e-16_ohm_m2": 28.8}, "ground_state": {"method": "r²SCAN", "program": "dft", "energy_above_hull_meV_per_atom": 0, "magnetic_order": "none"}, "notes_on_the_results": {"notes": ["The plasma frequency is 1.90 eV in the ab plane and 2.14 along c, with a root mean square of 1.99. On their own k-mesh, these sums have 0.67 states per eV and atom at the Fermi level.", "The resistivity times λ is 28.8 × 10⁻¹⁶ Ω m² in the ab plane and 23.3 along c, with a harmonic mean of 26.7."]}, "run_times": {"this_property": ["r²SCAN single point with band energies, 3 runs (26 atoms, 144 k-points): from 16 s (bands at 24 k-points) to 81 s (bands at 320 k-points) on 16 vCPUs (AMD EPYC), summing to 1.9 min.", "BoltzTraP2, band interpolation and Boltzmann transport, 2 runs (26 atoms, 7 bands): 2 s (24 irreducible k-points) and 2 s (56 irreducible k-points) on 4 vCPUs (AMD EPYC).", "Together these used 31 vCPU-minutes."]}}